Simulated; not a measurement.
{"formula": "MgRuSi2", "space_group": "Cmcm", "property": "orbital make-up of the electronic states", "method": {"name": "r²SCAN, with Löwdin's projections of the states", "program": "our DFT code", "known_error": "In our tests on 61 crystals, our DFT code and VASP agreed within 0.05 eV on a centre and 1 point on a share nine times in ten, but another choice of orbitals often changes a share by 10 to 60% of itself, and typically moves a centre by 0.1 eV, or by 0.3 for an early metal's d and 0.7 for a metal's p."}, "notes": ["Our DFT code projects the states on free atoms' orbitals, made orthogonal by Löwdin's method, and our own script averages over energy, so counts and shares are approximate.", "A shell's centre is the mean energy of the middle 80% of its filled states, over all its element's atoms, and its marks are the means around their 10% and 90% points. Its count includes its share of the bonds, so a formally empty shell has one too.", "Energies are from the Fermi level, and states are counted down to −12 eV, or −17 for Si 3p. A shell may have gaps between its marks, so its centre is a mean and needn't be a level. Weight in a distant band can pull a mark far out, and the centre too.", "Densities of states are of both spins, and are converged to about 5%, except beside narrow peaks and in dips. Those at the Fermi level are averaged over about 0.1 eV, so beside a steep edge they take in its tail.", "The rest of the states lies in shells that aren't named, such as most elements' outer s, or in no orbital, as between the atoms. Most metals' empty p shells aren't projected on, so their neighbours' counts and shares take in part of that weight."], "values": {"filled_shells": {"Ru 4d": {"electrons_per_atom": 7.7, "centre_eV": -3.52, "lower_mark_eV": -6.2, "upper_mark_eV": -1.8}, "Si 3p": {"electrons_per_atom": 3.0, "centre_eV": -4.52, "lower_mark_eV": -9.0, "upper_mark_eV": -1.5}}, "states_at_the_fermi_level_per_eV_per_atom": 0.16, "mean_states_per_eV_per_atom_in_ranges_from_the_fermi_level": {"−1.5 to 0 eV": 0.2, "−0.3 to 0 eV": 0.092, "0 to 0.3 eV": 0.27, "0 to 1.5 eV": 0.38}, "shares_at_the_fermi_level_percent": {"Ru 4d": 55, "Si 3p": 28, "the rest": 17}, "states_at_the_fermi_level_per_eV_per_atom_of_its_element": {"Ru 4d": 0.35, "Si 3p": 0.087}}, "structure": {"cell": {"a": 3.131, "b": 9.547, "c": 7.771}, "sites": [["Mg", "4c", 0, 0.046, 0.25], ["Ru", "4c", 0, 0.7742, 0.25], ["Si", "8f", 0, 0.3633, 0.03]], "relaxed_in": "r²SCAN", "starting_structure": "a guess, made by putting other elements into a known structure and scaling its cell"}, "ground_state": {"method": "r²SCAN", "program": "our DFT code", "energy_above_hull_meV_per_atom": 55, "magnetic_order": "none"}, "notes_on_the_results": {"notes": ["Within 1.5 eV of the Fermi level the density of states, per eV and atom and averaged over about 0.1 eV, is highest (0.47) at +1.40 eV. Within 1.5 eV of the Fermi level it is lowest (0.071) at −0.20 eV."]}, "run_times": {"this_property": ["Our DFT code, r²SCAN single point with density of states (8 atoms, 720 k-points, 4,356-point k-mesh for the density of states): 21 s on 16 vCPUs (AMD EPYC)."]}}